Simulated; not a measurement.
{"property": "local vibrational modes of a defect", "host": "β-Ga₂O₃", "formula": "Ga2O3", "defect": "Hf on a site of Ga paired with an interstitial O", "symbol": "Hf_Ga–O_i", "charge": "+1", "space_group_of_the_host": "C2/m", "series": ["Local modes of an interstitial O paired with another defect, in β-Ga₂O₃", "Local modes of Hf_Ga–O_i in β-Ga₂O₃, by charge", "Local modes of Hf_Ga–O_i(+1) across hosts"], "method": "Every value is calculated by DFT, and not measured, in the plane-wave PAW program VASP 6.6.1, and is in the meta-GGA r²SCAN unless it's under another method's name. The cell has 80 sites, on the lattice of r²SCAN in our DFT code, with one mean-value k-point, a cutoff of 500 eV and the PAW files Ga_d_GW, Hf_sv_GW and O_GW_new. Its charge has a uniform background, and its forces no correction for that. Each run began with a rough one in PBEsol, from neutral atoms, whose mismatch in charge can set off a BRMIX warning there. The form and spin that it starts from were the lowest at this charge in HSE06, in a search of many sites, shapes and spins in our DFT code, on an earlier build, in which this charge is stable for some Fermi levels. That leaves out states whose carrier spreads into the host's bands. Such a search misses a lower form in about 4% of cases. r²SCAN relaxed that start, and moved the light atom (O#1) by ±0.02 Å along three axes. The other force constants began as the perfect supercell's in r²SCAN, with guessed springs for new bonds. Those that a local mode needs were then calculated, by further moves along it, until at least 95% of it lay along calculated moves. That analysis is by our own code. To compare methods, the screened hybrid HSE06 and the GGAs PBEsol and RPBE were each set to relax the defect in that cell, and to move one light atom there along its stiffest axis. All keep that one lattice. Each method's own would change its values. There is no dispersion term, spin–orbit coupling, temperature or zero-point expansion of the lattice.", "lab_check": "For modes of heavier atoms, r²SCAN passed a check against 45 measured lines in semiconductors, with none in an oxide. It found no mode for one. Its harmonic values of the rest were 2.0% off on average and 9% at worst, and its changes between defects in one host were 8% off, with the right sign in 269 of the 270 that were over 3%. HSE06 was about 2% off, and PBEsol and RPBE 3 to 4% too low. Over both H and heavier atoms, 45 isotope shifts were 4.6% off. Most of the measured lines were read in abstracts, reviews and tables, and no mode in a gap of the host's bands was among them.", "known_error": "In 95 defects in oxides, nitrides and other crystals with wide gaps, a cell of about twice this size changed local modes by 0.5% on average and 2.6% at most, but for one that relaxed otherwise. A 2×2×2 k-mesh changed those of about 120 defects by 0.2% on average and 3% at most. Harder PAW files at 950 eV changed 115 defects' modes by 0.5% on average and 7% at most. Moving every atom changed three defects' by at most 0.2%. A mode near a band's edge can count as local in one cell and not in another, and one can be missed if it's weakly localised, above all in a gap, or if it lies mostly on a displaced neighbour. Under 1,000 cm⁻¹ HSE06's values, which come from its forces, are now and then rough. ", "definitions": "A local mode here lies outside the perfect crystal's phonon bands (over 1% above their top, or in a gap and 2.5% clear of them), and has at least 30% of its kinetic energy on the light atoms and their neighbours. The defect's other atoms may have modes of their own, which are given apart, and only where they were calculated and lie over 2% above the bands. The point group is that of the atoms within about 3 Å of the defect, to 0.05 Å. Modes that it makes degenerate are given as one, at their mean, since the cell's shape and its k-points can split them, and can lower the point group too. Wavenumbers are harmonic unless they're called anharmonic, and are for each element's commonest isotope. Whether a mode shows in infrared absorption or Raman scattering isn't calculated. A light atom's force constants and own wavenumbers are with every other atom held, along its three principal axes, and aren't lines of a spectrum. Its quartiles are those of the wavenumbers among which its kinetic energy along that axis is shared once all atoms move. Inside the host's bands these are rough, since they rest mostly on the perfect crystal's force constants, and are no sharp lines. A small v is a vacancy.", "structure_in_r²SCAN": {"shape": "One Hf lies on a 6-fold site of Ga, with 7 O at 2.03 to 2.18 Å. One O lies 0.98 Å from a 3-fold site of O, with 1 O at 1.53 Å, 1 Ga at 2.06 Å and 1 Hf at 2.11 Å. Those two atoms are 2.11 Å apart.", "point_group": "C1", "atoms_Å": {"O#1": "0.000 0.000 0.000", "O#2": "-1.227 0.808 0.424", "Ga#3": "-1.232 0.524 -1.570", "Hf#4": "-1.048 -1.003 1.529"}, "largest_force_left_eV/Å": 0.009}, "electrons_in_r²SCAN": {"net_spin_μB": 0, "least_gap_within_one_spin_at_the_k_point_eV": 4.07, "energies_of_other_net_spins_above_it_unrelaxed_eV": {"2 μB": 4.05}}, "top_of_the_host's_phonon_bands_in_r²SCAN": "809 cm⁻¹, from the force constants of a perfect cell of 170 sites. Those lack the long-range field of the longest longitudinal optical waves, which may lie higher, or in a gap. Without that field a gap among the optical bands can also close, and a mode in it then isn't listed.", "local_modes": "In r²SCAN none was found about O#1, whose motion is shared among the host's own modes, or only weakly localised.", "light_atoms_in_r²SCAN": [{"atom": "O#1", "neighbours_Å": {"O#2": 1.529, "Ga#3": 2.064, "Hf#4": 2.107}, "principal_axes": [{"axis": "0.88 -0.22 -0.43", "force_constant_eV/Å²": 18.7, "own_wavenumber_cm⁻¹": 563, "quartiles_cm⁻¹": [310, 530, 800]}, {"axis": "0.16 -0.71 0.69", "force_constant_eV/Å²": 13.0, "own_wavenumber_cm⁻¹": 471, "quartiles_cm⁻¹": [360, 440, 550]}, {"axis": "-0.45 -0.67 -0.58", "force_constant_eV/Å²": 5.84, "own_wavenumber_cm⁻¹": 315, "quartiles_cm⁻¹": [260, 290, 330]}]}], "own_wavenumber_of_O#1_along_its_stiffest_axis": {"by_method_cm⁻¹": {"r²SCAN": 563, "HSE06": 660, "PBEsol": 522, "RPBE": 513}, "methods'_range_as_%_of_their_mean": 26.1}, "bonds_by_method_Å": {"O#1–O#2": {"r²SCAN": 1.529, "HSE06": 1.474, "PBEsol": 1.54, "RPBE": 1.558}}, "host_crystal": {"primitive_cell_Å": ["0.0000 3.0398 0.0000", "-1.3888 0.0000 5.6410", "6.1283 -1.5199 0.0022"], "supercell_matrices": {"80 sites": [[-1, 1, -1], [2, 0, -1], [-3, -1, -1]]}}, "run_times": ["r²SCAN relaxation, force constants and local modes, in VASP, in the small cell (81 atoms): 2,739 s on 16 vCPUs (Intel Xeon).", "HSE06 relaxation and displacements, in VASP, in the small cell (81 atoms): 4,479 s on 32 vCPUs (AMD EPYC).", "PBEsol relaxation and displacements, in VASP, in the small cell (81 atoms): 601 s on 16 vCPUs (AMD EPYC).", "RPBE relaxation and displacements, in VASP, in the small cell (81 atoms): 505 s on 16 vCPUs (AMD EPYC).", "r²SCAN single point at another spin, in VASP, in the small cell (81 atoms): 216 s on 16 vCPUs (AMD EPYC)."]}